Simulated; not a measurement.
{"formula": "BaNiAl", "space_group": "P2_13", "property": "orbital make-up of the electronic states", "method": {"name": "r²SCAN, with Löwdin's projections of the states", "program": "our DFT code", "known_error": "In our tests on 61 crystals, our DFT code and VASP agreed within 0.05 eV on a centre and 1 point on a share nine times in ten, but another choice of orbitals often changes a share by 10 to 60% of itself, and typically moves a centre by 0.1 eV, or by 0.3 for an early metal's d and 0.7 for a metal's p."}, "notes": ["Our DFT code projects the states on free atoms' orbitals, made orthogonal by Löwdin's method, and our own script averages over energy, so counts and shares are approximate.", "A shell's centre is the mean energy of the middle 80% of its filled states, over all its element's atoms, and its marks are the means around their 10% and 90% points. Its count includes its share of the bonds, so a formally empty shell has one too.", "Energies are from the Fermi level, and states are counted down to −12 eV, or −17 for Ba 5p and Al 3p. A shell may have gaps between its marks, so its centre is a mean and needn't be a level. Weight in a distant band can pull a mark far out, and the centre too.", "Densities of states are of both spins, and are converged to about 5%, except beside narrow peaks and in dips. Those at the Fermi level are averaged over about 0.1 eV, so beside a steep edge they take in its tail.", "The rest of the states lies in shells that aren't named, such as most elements' outer s, or in no orbital, as between the atoms. Most metals' empty p shells aren't projected on, so their neighbours' counts and shares take in part of that weight.", "The empty d shell of Ba is projected on for the shares, and not for the counts.", "The d shell of Ba is wide enough to take in part of the neighbours' states, so its weight at the Fermi level can be too high.", "These states are calculated without spin–orbit coupling, which would split Ba 5p."], "values": {"filled_shells": {"Ba 5p": {"electrons_per_atom": 5.9, "centre_eV": -13.65, "lower_mark_eV": -13.9, "upper_mark_eV": -13.2}, "Ni 3d": {"electrons_per_atom": 9.0, "centre_eV": -1.57, "lower_mark_eV": -2.2, "upper_mark_eV": -1.0}, "Al 3p": {"electrons_per_atom": 2.6, "centre_eV": -1.77, "lower_mark_eV": -5.0, "upper_mark_eV": -0.2}}, "states_at_the_fermi_level_per_eV_per_atom": 0.73, "mean_states_per_eV_per_atom_in_ranges_from_the_fermi_level": {"−1.5 to 0 eV": 1.47, "−0.3 to 0 eV": 0.73, "0 to 0.3 eV": 0.76, "0 to 1.5 eV": 0.57}, "shares_at_the_fermi_level_percent": {"Al 3p": 37, "Ba 5d": 27, "Ni 3d": 22, "the rest": 14}, "states_at_the_fermi_level_per_eV_per_atom_of_its_element": {"Ba 5d": 0.6, "Ni 3d": 0.48, "Al 3p": 0.82}}, "structure": {"cell": {"a": 6.729}, "sites": [["Ba", "4a", 0.3395, 0.3395, 0.3395], ["Ni", "4a", 0.092, 0.092, 0.092], ["Al", "4a", 0.6472, 0.6472, 0.6472]], "relaxed_in": "r²SCAN", "starting_structure": "a guess, made by putting other elements into a structure that a learned potential had relaxed, and scaling its cell"}, "ground_state": {"method": "r²SCAN", "program": "our DFT code", "energy_above_hull_meV_per_atom": 233, "magnetic_order": "none"}, "notes_on_the_results": {"notes": ["Within 1.5 eV of the Fermi level the density of states, per eV and atom and averaged over about 0.1 eV, is highest (5.41) at −1.40 eV. It stays above half of that from −1.58 to −1.23 eV, which reaches beyond those 1.5 eV. Within 1.5 eV of the Fermi level it is lowest (0.15) at +0.70 eV."]}, "run_times": {"this_property": ["Our DFT code, r²SCAN single point with density of states, 2 runs (12 atoms, 6×6×6 k-mesh, 10×10×10 k-mesh for the density of states): 26 to 32 s each on 16 vCPUs (AMD EPYC).", "Of these, the runs added for the analysis of the shells (methods run: r²SCAN) used 6.9 vCPU-minutes.", "Of these, the runs added for the analysis of the Fermi level (methods run: r²SCAN) used 8.5 vCPU-minutes.", "A calculation may also rest on runs that weren't added for it."]}}